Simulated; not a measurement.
{"reaction": "SiH3N(CH3)2 + AlI3 → SiH3I + Al(N(CH3)2)I2", "what": "Exchange of ligands in the gas: N(CH3)2 on Si changes places with I on the Al of AlI3.", "about": "One reaction of two uncharged molecules in the gas. The first is a precursor for atomic layer or chemical vapour deposition, a fragment of one or the product of its earlier exchanges, and the other a co-reactant, etchant, by-product or radical that it may meet. Such reactions run where doses overlap, and are only analogues of those on a surface. The reaction was listed by rule, so the same pair may react faster in another way, and its molecules may never have been made. Each is taken as a monomer, though some, such as BH3 and many of Al's, dimerise. Formulas show which atoms are joined, and no multiple bonds.", "method": {"program": "PySCF 2.15.1, in Gaussian basis sets with density fitting. Elements beyond Kr have scalar-relativistic core potentials, and lighter ones no relativity.", "search": "The learned potential OrbMol-v2 searched each molecule's shapes, conformers and spins. It sought the path from random guesses with the bonds half made, and by drawing the free molecules together, and followed each saddle down on both sides. Isomers of one complex are taken to interconvert freely.", "structures": "The lowest few forms of each molecule and the lowest path's saddles were relaxed in ωB97X-D3(BJ), in def2-TZVP with def2-SVP on C and H. So were that path's intermediates, and the reactants' complex and the deepest one where the potential binds them by over 34 kJ/mol, in one whole spin. That functional also gave the harmonic vibrations (by finite differences), the dipoles, the Mayer bond orders and the Hirshfeld charges, whose free atoms are spherical, spin-restricted Hartree–Fock ones.", "energies": "Single points on those structures in def2-TZVPD, with no counterpoise correction. ωB97M-V is the main method, and each molecule has the spin that is lowest in it. Open shells are unrestricted, and so is a singlet saddle, pair's complex or molecule with a partly filled d shell, where ωB97X-D3(BJ) finds that lower. Those states were tested for stability only in that functional, from which the others start. The d⁰ molecules of Cr, Ru and Os were tested too, unless a doubt says otherwise, but are taken as open shells only where all four functionals prefer that by 8 kJ/mol or more, since exact exchange favours it. Other singlet molecules are restricted and untested. r²SCAN has no exact exchange, and usually puts barriers too low. Spin–orbit coupling is left out, but for the levels of free O, OH and halogen atoms, which are from separate first-order PBE0 runs in our DFT code.", "CCSD(T)": "On restricted Hartree–Fock orbitals with a frozen core, in def2-TZVPP, plus MP2's change on going to def2-QZVPP. It isn't extrapolated to a complete basis. Transition metals' outer s and p shells, and the d shells of Ga to Br and In to I, are correlated in these valence bases with no counterpoise correction, which overbinds their saddles and complexes (by up to 26 kJ/mol, or 39%, in a few tests in MP2).", "thermal_terms": "Ideal gases at 1 bar, of rigid rotors with unscaled harmonic vibrations, each in one conformer. The entropy of modes under about 100 cm⁻¹ is damped by Grimme's formula. All the methods share these terms.", "rates": "Transition-state theory from the free reactants over each saddle, with Eckart's tunnelling. That is in series with their meeting, as hard spheres 5 Å across, and with the products' parting, by detailed balance with such a meeting (or for a single product, with its falling apart at kT/h). They're forward rates, in the limit of high pressure, with any complex in a steady state. An error of 10 kJ/mol changes one eightfold at 300 °C. The shared entropies' error can be tenfold too, and isn't in the spread."}, "known_errors": ["Against measurements on small molecules, ωB97M-V missed three of our five marks. Its reaction enthalpies are off by 7 kJ/mol on average (8%) in 27 cases with no transition metal, which passed, and by 20 (24%) in 14 with one, which missed. Its 16 rates of abstraction are off threefold on average, which passed. Its 12 other rates are off twentyfold, and their changes between like cases by 106%, which missed. The worst are its only two of transition metals: Ti(NMe2)4 with NH3 is ten million times too slow, for no known reason, and Fe(CO)4 with H2, which changes spin, 20,000 times too fast. Its 20 activation energies are off by 7 kJ/mol (42%), which missed. In that order CCSD(T), which lacks that Ti case, is off by 6%, 16%, elevenfold, eightfold and 21%. Four more cases have no calculated rate. Nearly all the rates are of silanes and germanes, and none is of Mo, W, Ru, Rh or Ir, nor of an exchange between centres, a silylation, an addition to an oxo or a transfer of O.", "In 47 random cases with a rate, most of them small, a separate search from other random starts gave one over ten times higher in 1 (2%), by 300,000 times, and over ten times lower in 2.", "DFT refines only the potential's lowest saddle for a stage, unless that fails. "], "molecules": {"SiH3N(CH3)2": {"spin": "singlet", "reacting_bonds": ["Si–N 1.72 Å, order 1.11"], "charges_e": ["Si +0.34"], "dipole_D": 1.06, "symmetry_number": 1}, "AlI3": {"spin": "singlet", "reacting_bonds": ["Al–I 2.43 Å, order 1.29"], "charges_e": ["Al +0.35"], "dipole_D": 0.01, "symmetry_number": 6}, "SiH3I": {"spin": "singlet", "reacting_bonds": ["Si–I 2.42 Å, order 1.14"], "charges_e": ["Si +0.28"], "dipole_D": 1.18, "symmetry_number": 3}, "Al(N(CH3)2)I2": {"spin": "singlet", "reacting_bonds": ["Al–N 1.76 Å, order 1.26"], "charges_e": ["Al +0.43"], "dipole_D": 2.12, "symmetry_number": 2}}, "reaction_enthalpy_at_298_K_kJ_mol": {"ωB97M-V": 12.6, "PW6B95-D3(BJ)": 14.1, "PBE0-D3(BJ)": 13.0, "r²SCAN-D4": 11.4, "CCSD(T)": 11.8, "range": "2.7 kJ/mol, 21% of their mean size", "signs": "agree"}, "of_which_zero_point_kJ_mol": -0.2, "reaction_entropy_at_298_K_J_mol_K": -9.0, "ωB97M-V_reaction_free_energy_at_1_bar_kJ_mol": {"100 °C": 15.9, "200 °C": 16.7, "300 °C": 17.5, "400 °C": 18.2}, "paths": [{"whole_spin": "singlet", "tries": 64, "path": "The lowest found. A lower one may exist.", "stages": [{"no_barrier": "On the potential the free products can fall together into the reactants' complex with no barrier. ωB97X-D3(BJ) single points at 18 places on that approach, from +2 to -191 kJ/mol over those molecules in their lowest spins, show none over 4 kJ/mol, though one between two of them wouldn't show, and that functional and basis tend to bind more than ωB97M-V does."}], "lowest_complexes_found": [{"what": "the reactants' complex", "enthalpy_over_the_free_reactants_at_298_K_kJ_mol": {"ωB97M-V": -147.0, "PW6B95-D3(BJ)": -143.7, "PBE0-D3(BJ)": -143.8, "r²SCAN-D4": -132.8, "range": "14.2 kJ/mol, 10% of their mean size", "signs": "agree"}, "entropy_at_298_K_J_mol_K": -189.1, "parting": ["Si–N 1.82 Å, order 0.83", "Al–I 2.48 Å, order 1.11"], "forming": ["Si–I 3.64 Å, order 0.05", "Al–N 1.99 Å, order 0.63"], "charge_on_the_first_reactants_atoms_e": 0.27}]}], "rates": {"no_saddle": "The methods enter only by the reaction's free energy, so their agreement says nothing of the rate's error.", "°C": [100, 200, 300, 400], "log10_rate_constant_cm3_per_molecule_and_s": {"ωB97M-V": [-11.9, -11.5, -11.2, -11.0], "PW6B95-D3(BJ)": [-12.1, -11.6, -11.3, -11.1], "PBE0-D3(BJ)": [-12.0, -11.5, -11.2, -11.0], "r²SCAN-D4": [-11.7, -11.3, -11.1, -10.9], "CCSD(T)": [-11.8, -11.4, -11.1, -10.9], "range": [0.4, 0.3, 0.2, 0.2]}, "ωB97M-V_log10_chance_per_collision": [-2.3, -2.0, -1.7, -1.5], "ωB97M-V_limited_at_300_°C_by": "the products' parting, so this is only a ceiling, and the need to line up can make the real rate far lower"}, "doubts": ["Some of these results are doubtful; see the notes after them."], "notes_on_the_results": {"doubts": ["At 100 °C and 1 bar a complex's free energy in ωB97M-V is 76 kJ/mol under both the free reactants' and the products'. So once collisions have cooled it the pair can be held there, and the products may come far more slowly than this rate, which counts only free reactants."]}, "run_times": ["search over shapes, conformers and spins, with the learned potential OrbMol-v2, 4 runs (4 to 13 atoms): 13 to 41 s each on 4 vCPUs (AMD EPYC).", "ωB97X-D3(BJ) relaxations and vibrations, and single points in four functionals, in PySCF, 2 runs (5 to 13 atoms): 50 to 245 s each on 4 vCPUs (AMD EPYC).", "ωB97X-D3(BJ) relaxations and vibrations, and single points in four functionals, in PySCF, 2 runs (4 to 12 atoms): 127 to 659 s each on 8 vCPUs (AMD EPYC).", "search for a reaction's path, with the learned potential OrbMol-v2 (17 atoms): 461 s on 16 vCPUs (AMD EPYC).", "ωB97X-D3(BJ) single points along a path, in PySCF (17 atoms): 469 s on 16 vCPUs (AMD EPYC).", "ωB97X-D3(BJ) relaxation of a complex, its vibrations, and single points in four functionals, in PySCF (17 atoms): 1,386 s on 16 vCPUs (Intel Xeon).", "CCSD(T) in a triple-zeta basis, and MP2 in that and a quadruple-zeta one, in PySCF, 2 runs (4 to 13 atoms): 289 to 349 s each on 8 vCPUs (AMD EPYC).", "CCSD(T) in a triple-zeta basis, and MP2 in that and a quadruple-zeta one, in PySCF (5 atoms): 39 s on 4 vCPUs (AMD EPYC).", "CCSD(T) in a triple-zeta basis, and MP2 in that and a quadruple-zeta one, in PySCF (12 atoms): 1,888 s on 16 vCPUs (AMD EPYC)."]}